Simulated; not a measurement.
{"series": "Core-level shifts of the host's atoms around an interstitial guest next to a vacancy of S in zinc-blende ZnS", "what_changes": "the guest and the charge, and with them at times the shape or the kind of site", "about": "These values are gathered from the members' own records, and the series may have further members that aren't given here. A pair of members is compared in the methods that have both. The methods disagree on it if two put it in opposite orders, each by more than any stated margin, and it's otherwise too close to tell if one is within that margin. Signs are counted likewise. A percentage is null where the mean size is within the margin. Agreement between methods doesn't show that they're right.", "quantities": [{"quantity": "the Zn 2p shift of the defect's own Zn, or else of the one whose bonds it changes most, or if our count of bonds finds none, of the one within 5.5 Å that has the largest initial-state shift, against its own site in the perfect crystal (or, if it's on none, the mean of the sites), in eV", "methods_and_checks": ["Each is a ΔSCF shift in VASP, with a whole core hole, on r²SCAN's structure in a cell of 216 sites, and is positive for a higher binding energy. A small v is a vacancy. This method missed its lab check: r²SCAN's shifts of hosts' atoms were a mean 56% off those measured for the same bonds at surfaces, at interfaces and in films, mostly too large at charged defects and too small at neutral ones, and its shifts of guests were 89% off. That of Si–H in silicon had the wrong sign, and no metal's line was checked."], "members": [{"member": "v_S–H_i(+1)", "note": "The Zn is on or near a site of its own, 1.8 Å from the nearest part of the defect, and has 1 H at 1.79 Å and 3 S at 2.33 to 2.39 Å.", "r²SCAN": 0.56, "HSE06": 0.6, "PBEsol": 0.52}, {"member": "v_S–H_i(-1)", "note": "The Zn is on or near a site of its own, 1.9 Å from the nearest part of the defect, and has 3 S at 2.43 to 2.69 Å and 1 Zn at 2.44 Å.", "r²SCAN": -0.99, "HSE06": -1.01, "PBEsol": -0.96}], "agreement": {"margin": 0.1, "all methods": {"on_each_member's_sign": {"agree": 2, "disagree": 0}, "on_each_pair's_order": {"agree": 1, "disagree": 0}}, "HSE06 against r²SCAN": {"on_each_member's_sign": {"agree": 2, "disagree": 0}, "on_each_pair's_order": {"agree": 1, "disagree": 0}, "mean_difference": 0.01, "mean_absolute_difference_as_percent_of_the_mean_size": 3.9, "mean_absolute_difference_in_changes_between_members_as_percent_of_their_mean_size": 3.9}, "PBEsol against r²SCAN": {"on_each_member's_sign": {"agree": 2, "disagree": 0}, "on_each_pair's_order": {"agree": 1, "disagree": 0}, "mean_difference": -0.005, "mean_absolute_difference_as_percent_of_the_mean_size": 4.5, "mean_absolute_difference_in_changes_between_members_as_percent_of_their_mean_size": 4.5}}}, {"quantity": "the S 2p shift of any S that is bonded to H, or else of the defect's own S, or else of the one whose bonds it changes most, or if our count of bonds finds none, of the one within 5.5 Å that has the largest initial-state shift, against its own site in the perfect crystal (or, if it's on none, the mean of the sites), in eV", "methods_and_checks": ["Each is a ΔSCF shift in VASP, with a whole core hole, on r²SCAN's structure in a cell of 216 sites, and is positive for a higher binding energy. A small v is a vacancy. This method missed its lab check: r²SCAN's shifts of hosts' atoms were a mean 56% off those measured for the same bonds at surfaces, at interfaces and in films, mostly too large at charged defects and too small at neutral ones, and its shifts of guests were 89% off. That of Si–H in silicon had the wrong sign, and no metal's line was checked. In our tests on a few gas molecules, the frozen core of this PAW file for S made S 2p shifts about 6% larger than all-electron ΔSCF's in PySCF."], "members": [{"member": "v_S–H_i(+1)", "note": "The S is on or near a site of its own, 3.8 Å from the nearest part of the defect, and has 4 Zn at 2.25 to 2.37 Å. It was chosen for its initial-state shift.", "r²SCAN": 0.57, "HSE06": 0.58, "PBEsol": 0.53}, {"member": "v_S–H_i(-1)", "note": "The S is on or near a site of its own, 3.6 Å from the nearest part of the defect, and has 4 Zn at 2.31 to 2.69 Å.", "r²SCAN": -0.59, "HSE06": -0.59, "PBEsol": -0.56}], "agreement": {"margin": 0.1, "all methods": {"on_each_member's_sign": {"agree": 2, "disagree": 0}, "on_each_pair's_order": {"agree": 1, "disagree": 0}}, "HSE06 against r²SCAN": {"on_each_member's_sign": {"agree": 2, "disagree": 0}, "on_each_pair's_order": {"agree": 1, "disagree": 0}, "mean_difference": 0.005, "mean_absolute_difference_as_percent_of_the_mean_size": 0.9, "mean_absolute_difference_in_changes_between_members_as_percent_of_their_mean_size": 0.9}, "PBEsol against r²SCAN": {"on_each_member's_sign": {"agree": 2, "disagree": 0}, "on_each_pair's_order": {"agree": 1, "disagree": 0}, "mean_difference": -0.005, "mean_absolute_difference_as_percent_of_the_mean_size": 6.0, "mean_absolute_difference_in_changes_between_members_as_percent_of_their_mean_size": 6.0}}}]}